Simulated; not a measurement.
{"material": "amorphous Al₅₁Si₄₄La₅ oxynitride with 15% N", "family": "silicate, aluminate and oxynitride glasses", "design": {"Al": 51, "Mg": 0, "Sr": 0, "La": 5, "Y": 0, "Sc": 0, "Ta": 0, "Ti": 0, "nitrogen": 15}, "nominal_atomic_percent": {"Al": 19.61, "Si": 16.92, "La": 1.92, "O": 52.31, "N": 9.23}, "method": "One small cell of this glass, which a learned potential quenched from the melt. r²SCAN in the DFT code relaxed the atoms without spin, in a cell whose volume the potential had set, and HSE06 was run on the result. A gap lies between a cell's highest filled and lowest empty levels at Γ, so tail and defect states count. The formation energy is from the elements' crystals and O₂ and N₂ molecules, with no correction. The quench is many orders of magnitude faster than any real melt's, and the glass has no hydrogen or pores, so a deposited film may be denser or lighter. This composition may crystallise, unmix or lose nitrogen when it is really melted.", "check_against_measurements": "None of these values has been checked against measurements.", "atoms_in_the_cell": {"Al": 16, "La": 1, "N": 7, "O": 41, "Si": 13}, "shows_crystalline_order": false, "formation_energy_ev_per_atom": -2.75, "r2scan_gap_ev": 4.202, "hse06_gap_ev": 5.203, "relaxation": {"converged": true, "steps": 5, "energy_change_ev": -0.069, "largest_force_left_ev_per_angstrom": 0.06}, "structure_from_the_learned_potential": {"cubic_cell_side_angstrom": 9.897, "positions_angstrom": {"Al": [[4.27, 1.522, 0.295], [5.41, 6.302, 8.499], [0.787, 1.822, 6.185], [0.26, 7.932, 9.473], [5.264, 2.662, 3.402], [6.026, 8.974, 0.199], [8.208, 3.904, 2.719], [3.413, 0.691, 3.071], [7.599, 8.579, 7.688], [2.962, 2.853, 8.297], [8.13, 5.494, 9.766], [1.219, 0.936, 0.686], [3.786, 1.704, 6.065], [7.381, 0.72, 2.763], [9.859, 4.676, 4.897], [0.1, 5.756, 1.656]], "La": [[2.97, 8.955, 7.849]], "N": [[5.307, 4.195, 4.492], [1.609, 1.037, 2.692], [6.567, 3.472, 7.044], [2.316, 1.49, 7.135], [1.894, 5.869, 1.144], [6.068, 9.714, 3.769], [1.347, 6.822, 8.488]], "O": [[1.118, 8.365, 3.558], [5.202, 5.756, 6.872], [1.09, 3.156, 4.888], [9.206, 7.909, 7.826], [7.335, 2.604, 9.536], [8.838, 5.39, 8.193], [8.279, 3.878, 4.968], [9.725, 5.333, 3.311], [7.691, 0.187, 8.516], [5.441, 6.944, 3.943], [4.782, 2.84, 9.12], [8.914, 9.862, 2.97], [2.632, 6.246, 3.744], [4.647, 9.867, 9.507], [6.998, 5.2, 2.622], [6.399, 5.014, 9.319], [2.571, 1.828, 9.862], [9.189, 2.371, 6.904], [4.917, 0.377, 6.348], [7.159, 1.466, 5.398], [0.526, 0.483, 5.127], [0.32, 5.911, 6.033], [5.622, 8.083, 1.604], [3.923, 1.784, 4.338], [9.557, 2.74, 2.785], [8.874, 4.49, 1.045], [4.415, 5.141, 2.202], [3.997, 3.358, 6.686], [2.758, 8.137, 5.731], [6.94, 2.464, 2.801], [3.858, 6.665, 9.183], [3.642, 8.775, 3.295], [9.523, 1.384, 0.269], [2.419, 4.396, 8.755], [1.315, 9.221, 9.889], [9.075, 6.975, 0.609], [6.437, 7.747, 8.8], [2.306, 3.721, 2.705], [4.5, 1.631, 2.006], [7.03, 8.733, 6.108], [7.116, 0.347, 0.988]], "Si": [[5.601, 5.424, 3.346], [5.327, 8.332, 3.144], [2.496, 7.794, 4.205], [6.266, 3.445, 8.708], [2.418, 5.857, 9.388], [0.454, 9.856, 3.627], [7.842, 2.786, 6.118], [1.169, 2.706, 3.25], [6.269, 0.078, 5.455], [5.27, 4.302, 6.183], [8.031, 1.165, 9.728], [2.808, 5.266, 2.435], [0.025, 6.36, 7.524]]}}, "structure_relaxed_by_dft": {"cubic_cell_side_angstrom": 9.897, "positions_angstrom": {"Al": [[4.265, 1.533, 0.293], [5.408, 6.296, 8.514], [0.786, 1.822, 6.192], [0.262, 7.938, 9.491], [5.263, 2.643, 3.419], [6.022, 8.983, 0.198], [8.213, 3.907, 2.732], [3.406, 0.69, 3.074], [7.61, 8.581, 7.673], [2.948, 2.869, 8.289], [8.142, 5.48, 9.762], [1.214, 0.952, 0.698], [3.779, 1.696, 6.076], [7.39, 0.712, 2.764], [9.863, 4.689, 4.904], [0.095, 5.754, 1.661]], "La": [[2.939, 8.938, 7.844]], "N": [[5.311, 4.194, 4.488], [1.602, 1.039, 2.7], [6.559, 3.463, 7.026], [2.315, 1.467, 7.151], [1.886, 5.881, 1.148], [6.076, 9.711, 3.765], [1.358, 6.837, 8.495]], "O": [[1.111, 8.359, 3.549], [5.183, 5.749, 6.89], [1.084, 3.154, 4.891], [9.218, 7.914, 7.836], [7.326, 2.595, 9.529], [8.839, 5.394, 8.187], [8.289, 3.864, 4.942], [9.726, 5.322, 3.308], [7.703, 0.186, 8.499], [5.427, 6.941, 3.944], [4.777, 2.843, 9.101], [8.92, 9.846, 2.968], [2.637, 6.242, 3.751], [4.651, 9.882, 9.503], [6.992, 5.203, 2.624], [6.403, 4.999, 9.316], [2.565, 1.843, 9.869], [9.191, 2.383, 6.907], [4.943, 0.399, 6.354], [7.193, 1.464, 5.384], [0.519, 0.476, 5.137], [0.347, 5.916, 6.037], [5.608, 8.087, 1.601], [3.924, 1.77, 4.345], [9.553, 2.728, 2.788], [8.878, 4.482, 1.054], [4.412, 5.144, 2.197], [3.974, 3.361, 6.672], [2.746, 8.14, 5.717], [6.938, 2.454, 2.805], [3.867, 6.671, 9.204], [3.64, 8.777, 3.296], [9.521, 1.399, 0.261], [2.424, 4.41, 8.757], [1.307, 9.238, 0.003], [9.079, 6.961, 0.606], [6.442, 7.749, 8.798], [2.297, 3.724, 2.705], [4.491, 1.631, 2.009], [7.039, 8.73, 6.095], [7.133, 0.339, 0.982]], "Si": [[5.598, 5.426, 3.344], [5.327, 8.335, 3.144], [2.483, 7.786, 4.201], [6.269, 3.432, 8.688], [2.424, 5.87, 9.398], [0.453, 9.849, 3.636], [7.853, 2.791, 6.105], [1.157, 2.708, 3.257], [6.291, 0.089, 5.454], [5.252, 4.301, 6.177], [8.035, 1.162, 9.72], [2.803, 5.269, 2.432], [0.037, 6.366, 7.52]]}}, "run_times": ["a learned potential's quench at 7 K/ps in LAMMPS, 4 melts to a run, 4 runs (398 to 403 atoms): 4,702 to 5,490 s each on 4 vCPUs (AMD EPYC).", "a learned potential's quench of 6 small cells in LAMMPS (78 atoms): 332 s on 4 vCPUs (AMD EPYC).", "r²SCAN relaxation, 6 runs (78 to 83 atoms): 24 to 52 s each on 16 vCPUs (AMD EPYC).", "r²SCAN single point, 6 runs (78 to 83 atoms): 6 to 16 s each on 16 vCPUs (AMD EPYC, Intel Xeon).", "HSE06 single point, 6 runs (78 to 83 atoms): 12 to 20 s each on 16 vCPUs (AMD EPYC)."]}